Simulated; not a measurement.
{"series": "Pairs of Si on a site of Al with a defect on a site of Al in θ-Al2O3, at the charge 0", "what_changes": "the partner", "about": "These values are gathered from the members' own records, and the series may have further members that aren't given here. A pair of members is compared in the methods that have both. The methods disagree on it if two put it in opposite orders, each by more than any stated margin, and it's otherwise too close to tell if one is within that margin. Signs are counted likewise. A percentage is null where the mean size is within the margin. Agreement between methods doesn't show that they're right.", "quantities": [{"quantity": "the relaxation volume, in Å³", "methods_and_checks": ["Plane-wave PAW DFT, from supercells' stresses, with each method on its own lattice. Against measurements, and as a share of their mean size, HSE06 missed the volumes of 12 dopants in Si, Ge, GaAs and diamond by 20% on average, the pressure shifts of 16 levels in Si, Ge, GaAs and InP by 19%, and the traceless dipoles of 6 defects in Si and diamond by 26%, with every clear sign right. Most of those levels' shifts are largely the band's own. No other host was checked, and so no oxide or nitride."], "members": [{"member": "Hf on a site of Al", "HSE06": 13.2, "DD-r²SCAN": 12.9, "r²SCAN": 13.0}, {"member": "Mg on a site of Al", "HSE06": 3.1, "DD-r²SCAN": 2.8, "r²SCAN": 2.9, "HSEsol": 2.9}, {"member": "Si on a site of Al", "HSE06": -1.8, "DD-r²SCAN": -1.9, "r²SCAN": -1.6}], "agreement": {"margin": 0.7, "all methods": {"on_each_member's_sign": {"agree": 3, "disagree": 0}, "on_each_pair's_order": {"agree": 3, "disagree": 0}}, "DD-r²SCAN against HSE06": {"on_each_member's_sign": {"agree": 3, "disagree": 0}, "on_each_pair's_order": {"agree": 3, "disagree": 0}, "mean_difference": -0.233, "mean_absolute_difference_as_percent_of_the_mean_size": 3.9, "mean_absolute_difference_in_changes_between_members_as_percent_of_their_mean_size": 1.3}, "r²SCAN against HSE06": {"on_each_member's_sign": {"agree": 3, "disagree": 0}, "on_each_pair's_order": {"agree": 3, "disagree": 0}, "mean_difference": -0.0667, "mean_absolute_difference_as_percent_of_the_mean_size": 3.3, "mean_absolute_difference_in_changes_between_members_as_percent_of_their_mean_size": 2.7}}}]}